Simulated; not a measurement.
{"material": "P-31m SrSb₂O₆(11-20) on P2₁/m ZrSe₃(001)", "family": "junctions of semiconductors and insulators", "design": {"substrate": "ZrSe3", "film": "SrSb2O6", "fit": 1}, "method": "One abrupt interface between two stoichiometric slabs in vacuum, at 0 K, with the film strained to the substrate. Indices are on the axes of each space group's standard setting. Each crystal was relaxed beforehand in r²SCAN+rVV10 in VASP. The learned potential PET-MAD ranked its faces and endings, and with D3 chose the arrangement, and but for magnetic metals and some other magnets set the film's thinning and inner displacements and each slab's far face, which DFT holds as they are. r²SCAN+rVV10 in our DFT code (PAW, 480 eV, dipole correction) relaxed up to 6 Å on each side of the interface, and the same atoms of each slab alone, for up to three pairs of endings. The values are those of the pair with the highest work of separation less the cost of its two cuts, which is the potential's less what the bare slabs gain in DFT. Band edges are those of the unstrained bulk crystals in HSE06, plus any spin–orbit shift from r²SCAN in VASP, lined up by the atoms' potentials in each slab's middle, and followed to the interface along any field there.", "check_against_measurements": {"summary": "The valence offsets were compared with published measurements on 103 pairs, whatever face was measured, and the conduction offsets on 40, many of them derived from measured gaps. They were 0.91 and 0.93 eV off (root mean square). Half of the valence offsets were within 0.38 eV, but 19 missed by over 1 eV, and the worst by 3.9 eV. Sorted afterwards, those with a face that is said to be made neutral by a partly filled plane, or with a warning of a field, did no better than predicting no change, and those with a gap of over 6 eV were about 1.2 eV off. The work and the dipole are unchecked. About a fifth of the library was added after this comparison: most of its magnets, ordered alloys and semimetals, every crystal of over 24 atoms, and those with Pr, Nd or a noble gas.", "properties": {"valence offset": {"bar": "missed, with a mean error in a change of 0.92 eV, against a bar of 0.35 and 1.76 for predicting no change", "least_change_taken_as_resolved": "0.95 eV"}, "conduction offset": {"bar": "missed, with a mean error in a change of 0.70 eV, against a bar of 0.35 and 1.42 for predicting no change", "least_change_taken_as_resolved": "0.95 eV"}}}, "warnings": ["Nothing tests how far the two crystals would react in time, or whether this interface could be grown. Other faces, endings or oxygen contents can give very different values."], "substrate": {"formula": "ZrSe3", "space_group": "P2_1/m", "lattice_lengths_A": [5.418, 3.761, 9.544], "face": "(001)", "cells_in_the_ending": 1, "outer_planes_before_relaxing": "Se₂, Zr at 1.7 Å, Se at 2.6 Å", "on_the_relaxed_bare_face": "each element's outermost atom lies at a depth of 0.0 Å for Se and 1.6 Å for Zr", "hse06_gap_eV": 0.95, "r2scan_rvv10_gap_without_spin_orbit_coupling_eV": 0.56, "spin_orbit_coupling_included": true, "bare_ionisation_energy_eV": 5.71, "bare_electron_affinity_eV": 4.77}, "film": {"formula": "SrSb2O6", "space_group": "P-31m", "lattice_lengths_A": [5.286, 5.286, 5.347], "face": "(11-20)", "cells_in_the_ending": 1, "outer_planes_before_relaxing": "O₂, O at 0.3 Å, SrSb₂ at 1.0 Å, O at 1.6 Å", "on_the_relaxed_bare_face": "each element's outermost atom lies at a depth of 0.0 Å for O, 1.0 Å for Sr and 1.1 Å for Sb", "note": "The lattice lengths are the unstrained crystal's, and the bare levels the strained film's.", "hse06_gap_eV": 4.86, "r2scan_rvv10_gap_without_spin_orbit_coupling_eV": 3.7, "spin_orbit_coupling_included": true, "bare_ionisation_energy_eV": 8.85, "bare_electron_affinity_eV": 4.0}, "fit": "2 cells of SrSb₂O₆(11-20) on 5 of ZrSe₃(001), with [0001] along [100], in 101.9 Å² and 246 atoms; the film is strained by +2.7% and +1.3% in the plane and −1.6% along its normal", "values": {"valence_offset_eV": -2.54, "conduction_offset_eV": 1.37, "work_of_separation_J_per_m2": 0.29, "shortest_distance_across_A": 2.93, "interface_dipole_eV": 0.6, "alignment": "straddling (type I), with the lower conduction edge in ZrSe₃ and the higher valence edge in ZrSe₃"}, "standard_errors": {}, "definitions": {"valence_offset_eV": "The film's valence edge less the substrate's.", "conduction_offset_eV": "The film's conduction edge less the substrate's.", "work_of_separation_J_per_m2": "The energy to part the interface into two relaxed slabs, with the film still strained.", "shortest_distance_across_A": "The shortest distance between an atom of the substrate and one of the film.", "interface_dipole_eV": "How far joining raises the film's levels against the substrate's, from where a common vacuum level puts them."}, "search": ["the learned potential PET-MAD, with D3's dispersion, relaxed 32 placings, and has a work of separation of 0.33 J/m² for this one", "ZrSe₃ ends, before relaxing and in one cell of its face, in Se₂, Zr at 1.7 Å, Se at 2.6 Å", "SrSb₂O₆ ends, before relaxing and in one cell of its face, in O₂, O at 0.3 Å, SrSb₂ at 1.0 Å, O at 1.6 Å"], "other_endings": [], "bonding": "shortest distance across 2.93 Å (O–Se, the film's atom first); contacts within 1.17 times their covalent radii and 0.7 Å of both atoms' shortest: Sr–Se 2.0 per nm² at 3.41–3.42 Å", "structure": {"cell_A": [[0.0, 5.418, 0.0], [-18.805, 0.0, 0.0], [0.0, 0.0, 60.48]], "symbols": "Se Se Zr Se Se Zr Se Se Se Se Zr Se Se Zr Se Se Se Se Zr Se Se Zr Se Se Se Se Zr Se Se Zr Se Se Se Se Zr Se Se Zr Se Se Se Se Zr Se Se Zr Se Se Se Se Zr Se Se Zr Se Se Se Se Zr Se Se Zr Se Se Se Se Zr Se Se Zr Se Se Se Se Zr Se Se Zr Se Se Se Se Zr Se Se Zr Se Se Se Se Zr Se Se Zr Se Se Se Se Zr Se Se Zr Se Se Se Se Zr Se Se Zr Se Se Se Se Zr Se Se Zr Se Se O O O Sr Sb Sb O O O O O O Sr Sb Sb O O O O O O Sr Sb Sb O O O O O O Sr Sb Sb O O O O O O Sr Sb Sb O O O O O O Sr Sb Sb O O O O O O Sr Sb Sb O O O O O O Sr Sb Sb O O O O O O Sr Sb Sb O O O O O O Sr Sb Sb O O O O O O Sr Sb Sb O O O O O O Sr Sb Sb O O O O O O Sr Sb Sb O O O O O O Sr Sb Sb O O O", "substrate_atoms": 120, "positions_from_the_learned_potential_A": [[-14.1, 5.23, 7.68], [-14.11, 2.16, 7.71], [-12.23, 0.98, 9.33], [-12.22, 3.69, 10.31], [-14.11, 0.98, 11.31], [-14.1, 3.69, 12.29], [-12.22, 2.49, 13.9], [-12.22, 4.84, 13.96], [-14.1, 1.06, 17.14], [-14.1, 3.41, 17.19], [-12.22, 2.21, 18.8], [-12.22, 4.92, 19.77], [-14.1, 2.21, 20.79], [-14.1, 4.92, 21.76], [-12.22, 3.72, 23.36], [-12.22, 0.66, 23.42], [-14.1, 2.29, 26.6], [-14.1, 4.64, 26.66], [-12.22, 3.45, 28.26], [-12.23, 0.73, 29.23], [-14.1, 3.47, 30.24], [-14.1, 0.77, 31.21], [-12.24, 5.14, 33.04], [-12.27, 2.04, 32.7], [-10.34, 5.23, 7.68], [-10.35, 2.16, 7.71], [-8.47, 0.98, 9.33], [-8.46, 3.69, 10.31], [-10.34, 0.98, 11.31], [-10.34, 3.69, 12.29], [-8.46, 2.49, 13.9], [-8.46, 4.84, 13.96], [-10.34, 1.06, 17.14], [-10.34, 3.41, 17.19], [-8.46, 2.21, 18.8], [-8.46, 4.92, 19.77], [-10.34, 2.21, 20.79], [-10.34, 4.92, 21.76], [-8.46, 3.72, 23.36], [-8.46, 0.66, 23.42], [-10.34, 2.29, 26.6], [-10.34, 4.64, 26.66], [-8.46, 3.45, 28.26], [-8.46, 0.75, 29.25], [-10.35, 3.45, 30.24], [-10.36, 0.75, 31.23], [-8.5, 4.89, 32.7], [-8.5, 1.81, 32.96], [-6.58, 5.23, 7.68], [-6.59, 2.16, 7.71], [-4.7, 0.98, 9.33], [-4.7, 3.69, 10.31], [-6.58, 0.98, 11.31], [-6.58, 3.69, 12.29], [-4.7, 2.49, 13.9], [-4.7, 4.84, 13.96], [-6.58, 1.06, 17.14], [-6.58, 3.41, 17.19], [-4.7, 2.21, 18.8], [-4.7, 4.92, 19.77], [-6.58, 2.21, 20.79], [-6.58, 4.92, 21.76], [-4.7, 3.72, 23.36], [-4.7, 0.66, 23.42], [-6.58, 2.29, 26.6], [-6.58, 4.64, 26.66], [-4.7, 3.45, 28.26], [-4.7, 0.72, 29.26], [-6.58, 3.43, 30.25], [-6.59, 0.71, 31.25], [-4.69, 5.0, 32.96], [-4.7, 1.92, 32.8], [-2.82, 5.23, 7.68], [-2.83, 2.16, 7.71], [-0.94, 0.98, 9.33], [-0.94, 3.69, 10.31], [-2.82, 0.98, 11.31], [-2.82, 3.69, 12.29], [-0.94, 2.49, 13.9], [-0.94, 4.84, 13.96], [-2.82, 1.06, 17.14], [-2.82, 3.41, 17.19], [-0.94, 2.21, 18.8], [-0.94, 4.92, 19.77], [-2.82, 2.21, 20.79], [-2.82, 4.92, 21.76], [-0.94, 3.72, 23.36], [-0.94, 0.66, 23.42], [-2.82, 2.29, 26.6], [-2.82, 4.64, 26.66], [-0.94, 3.45, 28.26], [-0.93, 0.75, 29.25], [-2.82, 3.43, 30.25], [-2.8, 0.71, 31.25], [-0.89, 4.88, 32.69], [-0.9, 1.8, 32.97], [-17.86, 5.23, 7.68], [-17.87, 2.16, 7.71], [-15.99, 0.98, 9.33], [-15.98, 3.69, 10.31], [-17.87, 0.98, 11.31], [-17.86, 3.69, 12.29], [-15.98, 2.49, 13.9], [-15.98, 4.84, 13.96], [-17.86, 1.06, 17.14], [-17.86, 3.41, 17.19], [-15.98, 2.21, 18.8], [-15.98, 4.92, 19.77], [-17.86, 2.21, 20.79], [-17.86, 4.92, 21.76], [-15.98, 3.72, 23.36], [-15.98, 0.66, 23.42], [-17.86, 2.29, 26.6], [-17.86, 4.64, 26.66], [-15.98, 3.45, 28.26], [-15.98, 0.73, 29.22], [-17.85, 3.45, 30.24], [-17.84, 0.74, 31.22], [-15.96, 5.14, 33.05], [-15.94, 2.05, 32.69], [-7.55, 0.65, 52.8], [-1.8, 0.65, 52.79], [-4.67, 1.09, 52.08], [-18.78, 2.01, 51.8], [-3.12, 5.31, 51.73], [-6.23, 5.32, 51.73], [-4.67, 4.04, 51.53], [-1.88, 3.89, 50.89], [-7.47, 3.89, 50.89], [-2.86, 0.69, 49.97], [-6.49, 0.69, 49.97], [-18.78, 0.54, 49.8], [-4.68, 2.28, 49.29], [-7.82, 4.84, 49.17], [-1.53, 4.85, 49.17], [-18.78, 3.69, 48.6], [-6.46, 3.73, 48.21], [-2.89, 3.73, 48.21], [-7.59, 0.51, 47.51], [-1.75, 0.51, 47.51], [-4.67, 0.52, 47.18], [-18.78, 2.11, 46.55], [-3.13, 4.82, 46.55], [-6.23, 4.82, 46.55], [-4.68, 3.71, 45.92], [-1.76, 3.71, 45.58], [-7.6, 3.71, 45.58], [-2.89, 0.51, 44.91], [-6.45, 0.51, 44.91], [-18.78, 0.52, 44.58], [-4.68, 2.11, 43.95], [-7.83, 4.82, 43.95], [-1.53, 4.82, 43.95], [-18.79, 3.71, 43.31], [-6.46, 3.71, 42.98], [-2.9, 3.71, 42.98], [-7.59, 0.51, 42.31], [-1.75, 0.51, 42.31], [-4.67, 0.52, 41.98], [-18.78, 2.11, 41.34], [-3.13, 4.82, 41.34], [-6.23, 4.82, 41.34], [-4.68, 3.71, 40.71], [-1.66, 3.78, 40.46], [-7.7, 3.78, 40.45], [-2.89, 0.49, 39.68], [-6.47, 0.49, 39.68], [-18.75, 0.58, 39.21], [-4.68, 1.93, 38.62], [-7.87, 4.8, 38.76], [-1.49, 4.8, 38.76], [-18.76, 3.68, 38.13], [-6.55, 3.49, 38.01], [-2.81, 3.5, 38.01], [-7.48, 0.29, 37.02], [-1.88, 0.29, 37.02], [-4.68, 0.12, 36.46], [-9.34, 2.07, 36.25], [-3.13, 4.27, 36.25], [-6.23, 4.27, 36.25], [-4.68, 3.03, 36.03], [-1.88, 3.46, 35.15], [-7.47, 3.45, 35.14], [-16.95, 0.65, 52.8], [-11.2, 0.65, 52.79], [-14.08, 1.09, 52.08], [-9.38, 2.01, 51.8], [-12.52, 5.31, 51.73], [-15.63, 5.32, 51.73], [-14.08, 4.04, 51.53], [-11.28, 3.89, 50.89], [-16.87, 3.89, 50.89], [-12.27, 0.69, 49.97], [-15.89, 0.69, 49.97], [-9.38, 0.54, 49.8], [-14.08, 2.28, 49.29], [-17.22, 4.84, 49.17], [-10.93, 4.85, 49.17], [-9.38, 3.69, 48.6], [-15.86, 3.73, 48.21], [-12.3, 3.73, 48.21], [-17.0, 0.51, 47.51], [-11.15, 0.51, 47.51], [-14.08, 0.52, 47.18], [-9.38, 2.11, 46.55], [-12.53, 4.82, 46.55], [-15.63, 4.82, 46.55], [-14.08, 3.71, 45.92], [-11.17, 3.71, 45.58], [-17.01, 3.71, 45.58], [-12.29, 0.51, 44.91], [-15.85, 0.51, 44.91], [-9.38, 0.52, 44.58], [-14.08, 2.11, 43.95], [-17.23, 4.82, 43.95], [-10.93, 4.82, 43.95], [-9.38, 3.71, 43.31], [-15.87, 3.71, 42.98], [-12.3, 3.71, 42.98], [-17.0, 0.51, 42.31], [-11.15, 0.51, 42.31], [-14.08, 0.52, 41.98], [-9.38, 2.11, 41.34], [-12.53, 4.82, 41.34], [-15.63, 4.82, 41.34], [-14.08, 3.71, 40.71], [-11.1, 3.77, 40.41], [-17.06, 3.77, 40.41], [-12.31, 0.5, 39.68], [-15.85, 0.5, 39.67], [-9.41, 0.59, 39.21], [-14.08, 1.92, 38.58], [-17.2, 4.8, 38.71], [-10.97, 4.8, 38.71], [-9.4, 3.68, 38.13], [-15.83, 3.56, 37.93], [-12.33, 3.56, 37.92], [-16.89, 0.3, 36.96], [-11.28, 0.31, 36.96], [-14.08, 0.15, 36.39], [-0.02, 2.07, 36.26], [-12.51, 4.31, 36.11], [-15.65, 4.3, 36.11], [-14.08, 3.14, 35.67], [-11.14, 3.37, 35.25], [-17.02, 3.36, 35.25]], "relaxed_positions_A": [[-14.1, 5.23, 7.68], [-14.11, 2.16, 7.71], [-12.23, 0.98, 9.33], [-12.22, 3.69, 10.31], [-14.11, 0.98, 11.31], [-14.1, 3.69, 12.29], [-12.22, 2.49, 13.9], [-12.22, 4.84, 13.96], [-14.1, 1.06, 17.14], [-14.1, 3.41, 17.19], [-12.22, 2.21, 18.8], [-12.22, 4.92, 19.77], [-14.1, 2.21, 20.79], [-14.1, 4.92, 21.76], [-12.22, 3.72, 23.36], [-12.22, 0.66, 23.42], [-14.1, 2.29, 26.6], [-14.1, 4.64, 26.66], [-12.22, 3.45, 28.26], [-12.22, 0.73, 29.22], [-14.1, 3.47, 30.24], [-14.1, 0.77, 31.21], [-12.25, 5.14, 33.03], [-12.25, 2.05, 32.68], [-10.34, 5.23, 7.68], [-10.35, 2.16, 7.71], [-8.47, 0.98, 9.33], [-8.46, 3.69, 10.31], [-10.34, 0.98, 11.31], [-10.34, 3.69, 12.29], [-8.46, 2.49, 13.9], [-8.46, 4.84, 13.96], [-10.34, 1.06, 17.14], [-10.34, 3.41, 17.19], [-8.46, 2.21, 18.8], [-8.46, 4.92, 19.77], [-10.34, 2.21, 20.79], [-10.34, 4.92, 21.76], [-8.46, 3.72, 23.36], [-8.46, 0.66, 23.42], [-10.34, 2.29, 26.6], [-10.34, 4.64, 26.66], [-8.46, 3.45, 28.26], [-8.46, 0.76, 29.24], [-10.35, 3.45, 30.24], [-10.36, 0.75, 31.2], [-8.51, 4.88, 32.69], [-8.49, 1.8, 32.97], [-6.58, 5.23, 7.68], [-6.59, 2.16, 7.71], [-4.7, 0.98, 9.33], [-4.7, 3.69, 10.31], [-6.58, 0.98, 11.31], [-6.58, 3.69, 12.29], [-4.7, 2.49, 13.9], [-4.7, 4.84, 13.96], [-6.58, 1.06, 17.14], [-6.58, 3.41, 17.19], [-4.7, 2.21, 18.8], [-4.7, 4.92, 19.77], [-6.58, 2.21, 20.79], [-6.58, 4.92, 21.76], [-4.7, 3.72, 23.36], [-4.7, 0.66, 23.42], [-6.58, 2.29, 26.6], [-6.58, 4.64, 26.66], [-4.7, 3.45, 28.26], [-4.7, 0.72, 29.25], [-6.58, 3.43, 30.25], [-6.59, 0.72, 31.23], [-4.7, 5.01, 32.98], [-4.7, 1.94, 32.79], [-2.82, 5.23, 7.68], [-2.83, 2.16, 7.71], [-0.94, 0.98, 9.33], [-0.94, 3.69, 10.31], [-2.82, 0.98, 11.31], [-2.82, 3.69, 12.29], [-0.94, 2.49, 13.9], [-0.94, 4.84, 13.96], [-2.82, 1.06, 17.14], [-2.82, 3.41, 17.19], [-0.94, 2.21, 18.8], [-0.94, 4.92, 19.77], [-2.82, 2.21, 20.79], [-2.82, 4.92, 21.76], [-0.94, 3.72, 23.36], [-0.94, 0.66, 23.42], [-2.82, 2.29, 26.6], [-2.82, 4.64, 26.66], [-0.94, 3.45, 28.26], [-0.95, 0.76, 29.24], [-2.82, 3.43, 30.25], [-2.81, 0.72, 31.23], [-0.89, 4.87, 32.68], [-0.91, 1.79, 32.98], [-17.86, 5.23, 7.68], [-17.87, 2.16, 7.71], [-15.99, 0.98, 9.33], [-15.98, 3.69, 10.31], [-17.87, 0.98, 11.31], [-17.86, 3.69, 12.29], [-15.98, 2.49, 13.9], [-15.98, 4.84, 13.96], [-17.86, 1.06, 17.14], [-17.86, 3.41, 17.19], [-15.98, 2.21, 18.8], [-15.98, 4.92, 19.77], [-17.86, 2.21, 20.79], [-17.86, 4.92, 21.76], [-15.98, 3.72, 23.36], [-15.98, 0.66, 23.42], [-17.86, 2.29, 26.6], [-17.86, 4.64, 26.66], [-15.98, 3.45, 28.26], [-15.98, 0.73, 29.22], [-17.86, 3.45, 30.24], [-17.85, 0.75, 31.2], [-15.96, 5.15, 33.03], [-15.96, 2.05, 32.67], [-7.55, 0.65, 52.8], [-1.8, 0.65, 52.8], [-4.67, 1.09, 52.08], [-18.78, 2.01, 51.81], [-3.12, 5.31, 51.73], [-6.23, 5.32, 51.73], [-4.67, 4.04, 51.53], [-1.88, 3.89, 50.89], [-7.47, 3.89, 50.89], [-2.86, 0.69, 49.97], [-6.49, 0.69, 49.97], [-18.78, 0.54, 49.8], [-4.68, 2.28, 49.29], [-7.82, 4.84, 49.17], [-1.53, 4.85, 49.17], [-18.78, 3.69, 48.6], [-6.46, 3.73, 48.21], [-2.89, 3.73, 48.21], [-7.59, 0.51, 47.52], [-1.75, 0.51, 47.51], [-4.67, 0.52, 47.18], [-18.78, 2.11, 46.55], [-3.13, 4.82, 46.55], [-6.23, 4.82, 46.55], [-4.68, 3.71, 45.92], [-1.76, 3.71, 45.58], [-7.6, 3.71, 45.58], [-2.89, 0.51, 44.91], [-6.45, 0.51, 44.91], [-18.78, 0.52, 44.58], [-4.68, 2.11, 43.95], [-7.83, 4.82, 43.95], [-1.53, 4.82, 43.95], [-18.79, 3.71, 43.32], [-6.46, 3.71, 42.98], [-2.9, 3.71, 42.98], [-7.59, 0.51, 42.31], [-1.75, 0.51, 42.31], [-4.67, 0.52, 41.98], [-18.78, 2.11, 41.35], [-3.13, 4.82, 41.34], [-6.23, 4.82, 41.34], [-4.68, 3.71, 40.71], [-1.67, 3.78, 40.46], [-7.69, 3.78, 40.46], [-2.88, 0.49, 39.69], [-6.47, 0.49, 39.69], [-18.76, 0.58, 39.22], [-4.68, 1.92, 38.62], [-7.86, 4.79, 38.77], [-1.49, 4.79, 38.77], [-18.76, 3.67, 38.15], [-6.54, 3.5, 38.02], [-2.81, 3.5, 38.03], [-7.47, 0.29, 37.04], [-1.89, 0.29, 37.04], [-4.68, 0.13, 36.46], [-9.34, 2.06, 36.26], [-3.14, 4.27, 36.27], [-6.22, 4.27, 36.26], [-4.68, 3.04, 36.06], [-1.88, 3.47, 35.18], [-7.48, 3.47, 35.18], [-16.95, 0.65, 52.8], [-11.2, 0.65, 52.8], [-14.08, 1.09, 52.08], [-9.38, 2.01, 51.81], [-12.52, 5.31, 51.73], [-15.63, 5.32, 51.73], [-14.08, 4.04, 51.53], [-11.28, 3.89, 50.89], [-16.87, 3.89, 50.89], [-12.27, 0.69, 49.97], [-15.89, 0.69, 49.97], [-9.38, 0.54, 49.8], [-14.08, 2.28, 49.29], [-17.22, 4.84, 49.17], [-10.93, 4.85, 49.17], [-9.38, 3.69, 48.6], [-15.86, 3.73, 48.21], [-12.3, 3.73, 48.21], [-17.0, 0.51, 47.52], [-11.15, 0.51, 47.51], [-14.08, 0.52, 47.18], [-9.38, 2.11, 46.55], [-12.53, 4.82, 46.55], [-15.63, 4.82, 46.55], [-14.08, 3.71, 45.92], [-11.17, 3.71, 45.58], [-17.01, 3.71, 45.58], [-12.29, 0.51, 44.91], [-15.85, 0.51, 44.91], [-9.38, 0.52, 44.58], [-14.08, 2.11, 43.95], [-17.23, 4.82, 43.95], [-10.93, 4.82, 43.95], [-9.38, 3.71, 43.32], [-15.87, 3.71, 42.98], [-12.3, 3.71, 42.98], [-17.0, 0.51, 42.31], [-11.15, 0.51, 42.31], [-14.08, 0.52, 41.98], [-9.38, 2.11, 41.35], [-12.53, 4.82, 41.34], [-15.63, 4.82, 41.34], [-14.08, 3.71, 40.71], [-11.1, 3.77, 40.42], [-17.06, 3.77, 40.42], [-12.3, 0.5, 39.69], [-15.86, 0.5, 39.68], [-9.41, 0.58, 39.22], [-14.08, 1.9, 38.58], [-17.2, 4.79, 38.73], [-10.96, 4.79, 38.72], [-9.4, 3.67, 38.15], [-15.84, 3.55, 37.96], [-12.32, 3.55, 37.96], [-16.87, 0.3, 36.99], [-11.3, 0.3, 36.99], [-14.08, 0.14, 36.38], [-0.02, 2.06, 36.26], [-12.52, 4.28, 36.15], [-15.64, 4.28, 36.15], [-14.08, 3.1, 35.75], [-11.14, 3.38, 35.28], [-17.02, 3.38, 35.29]], "largest_force_eV_per_A": 0.07}, "run_times": ["structure search with the learned potential PET-MAD and D3 (246 atoms): 897 s on 16 vCPUs (AMD EPYC).", "r²SCAN+rVV10 potentials and edges of a bulk crystal in our DFT code, 2 runs (8 to 9 atoms): 5 to 10 s each on 16 vCPUs (AMD EPYC).", "HSE06 band edges of a bulk crystal in our DFT code, 2 runs (8 to 9 atoms): 9 s each on 16 vCPUs (AMD EPYC).", "r²SCAN+rVV10 relaxation of a slab in our DFT code, 3 runs (120 to 246 atoms): 306 to 1,404 s each on 16 vCPUs (AMD EPYC, Intel Xeon).", "r²SCAN+rVV10 single point of a slab in our DFT code, 3 runs (120 to 246 atoms): 143 to 993 s each on 16 vCPUs (AMD EPYC, Intel Xeon)."]}